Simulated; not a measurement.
{"material": "amorphous Si₅₉Al₄₁ oxynitride with 40% N", "family": "silicate, aluminate and oxynitride glasses", "design": {"Al": 41, "Mg": 0, "Sr": 0, "La": 0, "Y": 0, "Sc": 0, "Ta": 0, "Ti": 0, "nitrogen": 40}, "nominal_atomic_percent": {"Si": 23.64, "Al": 16.43, "O": 35.96, "N": 23.97}, "method": "One small cell of this glass, which a learned potential quenched from the melt. r²SCAN in the DFT code relaxed the atoms without spin, in a cell whose volume the potential had set, and HSE06 was run on the result. A gap lies between a cell's highest filled and lowest empty levels at Γ, so tail and defect states count. The formation energy is from the elements' crystals and O₂ and N₂ molecules, with no correction. The quench is many orders of magnitude faster than any real melt's, and the glass has no hydrogen or pores, so a deposited film may be denser or lighter. This composition may crystallise, unmix or lose nitrogen when it is really melted.", "check_against_measurements": "None of these values has been checked against measurements.", "atoms_in_the_cell": {"Al": 13, "N": 19, "O": 29, "Si": 19}, "shows_crystalline_order": false, "formation_energy_ev_per_atom": -2.169, "r2scan_gap_ev": 3.754, "hse06_gap_ev": 4.659, "relaxation": {"converged": true, "steps": 10, "energy_change_ev": -0.189, "largest_force_left_ev_per_angstrom": 0.034}, "structure_from_the_learned_potential": {"cubic_cell_side_angstrom": 9.88, "positions_angstrom": {"Al": [[2.887, 7.97, 0.744], [1.379, 0.285, 8.816], [0.365, 8.937, 1.533], [2.666, 2.552, 4.74], [6.096, 3.134, 9.185], [5.085, 1.915, 3.891], [4.394, 3.094, 1.608], [7.698, 9.675, 8.809], [5.415, 3.112, 6.357], [0.196, 7.451, 8.668], [4.538, 0.889, 8.841], [9.718, 8.937, 5.929], [2.745, 5.739, 8.433]], "N": [[6.174, 7.146, 6.94], [5.264, 1.762, 0.515], [8.915, 6.233, 7.715], [2.592, 6.544, 6.766], [1.493, 8.508, 5.103], [1.969, 4.037, 8.153], [8.469, 7.372, 5.105], [6.084, 9.442, 5.395], [5.214, 0.308, 2.919], [5.882, 4.397, 0.826], [9.419, 3.624, 6.576], [4.682, 4.855, 6.009], [4.573, 5.75, 8.734], [6.75, 4.32, 7.622], [1.398, 1.998, 5.983], [8.818, 0.716, 5.849], [9.023, 8.492, 9.874], [1.021, 8.838, 7.59], [8.31, 2.879, 1.638]], "O": [[6.266, 7.572, 3.403], [4.197, 2.114, 5.432], [7.925, 1.568, 9.079], [6.575, 2.211, 5.296], [6.849, 9.412, 0.817], [1.774, 7.98, 2.359], [2.782, 1.382, 8.7], [9.505, 2.599, 3.989], [4.241, 9.301, 0.342], [7.673, 0.783, 3.5], [2.918, 3.412, 0.669], [9.832, 0.635, 2.123], [5.111, 2.344, 7.92], [4.117, 6.756, 1.219], [1.779, 6.842, 9.468], [1.678, 9.31, 0.391], [7.584, 5.341, 3.033], [8.869, 4.03, 9.219], [3.453, 2.566, 3.13], [8.561, 7.687, 2.355], [3.828, 8.922, 6.995], [2.158, 4.234, 5.399], [2.793, 6.182, 4.08], [8.247, 8.71, 7.348], [5.949, 9.683, 8.145], [3.869, 8.371, 4.144], [0.618, 2.002, 9.553], [6.71, 6.852, 0.449], [5.859, 3.211, 2.957]], "Si": [[5.372, 0.24, 1.268], [5.533, 5.587, 7.329], [2.325, 8.223, 6.598], [8.916, 2.581, 0.03], [2.14, 2.826, 9.303], [9.63, 2.168, 5.575], [5.477, 8.74, 6.854], [7.754, 6.909, 3.638], [2.389, 7.766, 3.879], [7.02, 4.052, 2.149], [7.711, 7.991, 0.956], [5.279, 5.997, 0.384], [1.273, 3.578, 6.695], [3.191, 5.55, 5.534], [7.308, 0.76, 5.11], [5.375, 8.845, 3.923], [8.485, 4.574, 7.701], [8.844, 1.687, 2.806], [7.903, 7.207, 6.711]]}}, "structure_relaxed_by_dft": {"cubic_cell_side_angstrom": 9.88, "positions_angstrom": {"Al": [[2.891, 8.008, 0.724], [1.377, 0.33, 8.833], [0.383, 8.944, 1.526], [2.665, 2.56, 4.701], [5.735, 3.562, 9.108], [5.08, 1.849, 3.879], [4.396, 3.07, 1.63], [7.72, 9.62, 8.831], [5.409, 3.137, 6.305], [0.22, 7.42, 8.679], [4.564, 0.977, 8.804], [9.725, 8.946, 5.969], [2.777, 5.708, 8.435]], "N": [[6.155, 7.19, 7.003], [5.251, 1.795, 0.486], [8.925, 6.213, 7.728], [2.67, 6.565, 6.792], [1.476, 8.484, 5.12], [1.965, 4.047, 8.132], [8.422, 7.335, 5.135], [6.058, 9.448, 5.365], [5.18, 0.254, 2.868], [5.849, 4.449, 0.926], [9.428, 3.592, 6.591], [4.707, 4.893, 5.96], [4.634, 5.506, 8.765], [6.753, 4.373, 7.577], [1.403, 1.997, 5.933], [8.825, 0.69, 5.827], [9.064, 8.404, 0.045], [1.028, 8.851, 7.614], [8.278, 2.83, 1.632]], "O": [[6.203, 7.5, 3.432], [4.199, 2.125, 5.398], [8.235, 1.369, 9.073], [6.607, 2.21, 5.328], [6.858, 9.385, 0.786], [1.787, 7.995, 2.361], [2.785, 1.412, 8.705], [9.486, 2.574, 3.987], [4.251, 9.307, 0.275], [7.631, 0.782, 3.501], [3.007, 3.499, 0.61], [9.808, 0.599, 2.158], [5.008, 2.481, 7.906], [4.112, 6.798, 1.189], [1.843, 6.851, 9.456], [1.688, 9.35, 0.402], [7.572, 5.292, 3.077], [8.811, 3.984, 9.221], [3.45, 2.532, 3.097], [8.492, 7.671, 2.408], [3.824, 8.962, 7.003], [2.181, 4.235, 5.408], [2.776, 6.185, 4.069], [8.268, 8.684, 7.373], [5.971, 9.769, 8.1], [3.856, 8.373, 4.2], [0.691, 2.062, 9.646], [6.709, 6.85, 0.414], [5.875, 3.14, 2.964]], "Si": [[5.368, 0.258, 1.211], [5.538, 5.614, 7.275], [2.329, 8.233, 6.609], [8.93, 2.543, 0.037], [2.17, 2.869, 9.306], [9.621, 2.151, 5.576], [5.469, 8.784, 6.846], [7.712, 6.872, 3.675], [2.38, 7.765, 3.888], [7.022, 4.014, 2.172], [7.724, 7.958, 0.975], [5.281, 6.017, 0.422], [1.275, 3.56, 6.677], [3.196, 5.565, 5.522], [7.307, 0.749, 5.117], [5.36, 8.817, 3.901], [8.485, 4.552, 7.703], [8.815, 1.664, 2.815], [7.895, 7.198, 6.747]]}}, "run_times": ["a learned potential's quench at 7 K/ps in LAMMPS, 4 melts to a run, 4 runs (397 to 402 atoms): 5,567 to 5,626 s each on 4 vCPUs (AMD EPYC).", "a learned potential's quench of 6 small cells in LAMMPS (80 atoms): 333 s on 4 vCPUs (AMD EPYC).", "r²SCAN relaxation, 6 runs (80 to 82 atoms): 13 to 34 s each on 16 vCPUs (AMD EPYC).", "r²SCAN single point, 6 runs (80 to 82 atoms): 6 to 8 s each on 16 vCPUs (AMD EPYC).", "HSE06 single point, 6 runs (80 to 82 atoms): 11 to 17 s each on 16 vCPUs (AMD EPYC)."]}